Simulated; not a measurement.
{"series": "Guests on Al's site in Ga3AlP4 (P-43m)", "what_changes": "the guest", "about": "These values are gathered from the members' own records, and the series may have further members that aren't given here. A pair of members is compared in the methods that have both. The methods disagree on it if two put it in opposite orders, each by more than any stated margin, and it's otherwise too close to tell if one is within that margin. Signs are counted likewise. A percentage is null where the mean size is within the margin. Agreement between methods doesn't show that they're right.", "quantities": [{"quantity": "the donor level, at which it stops being positive, in eV below the conduction-band bottom", "methods_and_checks": ["Each member is one guest atom in a supercell at one k-point, corrected for the cell's size, and usually by a larger cell in r²SCAN, which in narrow gaps has four. With VASP its structures were searched for in PBEsol and relaxed in r²SCAN, with rVV10 where that is named. The hybrids HSE06 and DD-RSH-CAM, in our DFT code, start mainly from those and from each other's, and r²SCAN's levels are set against HSE06's band edges, so the three aren't independent. Spin–orbit coupling is left out. Where an element has several sites, members may be on different ones. A value that isn't settled is left out, and the members' own records have further doubts. On 104 measured levels r²SCAN was 14% of the gap off on average, which passed our mark. It missed on 3d metals on a site and in Ge. On 105 measured levels HSE06 was 13% of the gap off on average, which passed our mark. It missed on 3d metals on a site, on interstitials and in Ge. On 98 measured levels DD-RSH-CAM was 16% of the gap off on average, which passed our mark. It missed on 3d metals on a site, on interstitials, in Ge, on single acceptors, on interstitial hydrogen and on 3d metals. The tests of the method as it's run here weren't blind: the calculation, and our rules for which values count, were refined after results on those cases had been seen, though nothing was fitted to them. In earlier blind tests against measurement, all three passed our mark on hydrogen and missed it on single donors, and r²SCAN passed it on 3d metals and missed it on single acceptors. A level in the gap is never negative, so the tally of signs says nothing here."], "members": [{"member": "Li", "note": "It is (+4/0) in HSE06 and DD-RSH-CAM. It isn't settled in r²SCAN.", "HSE06": 2.13, "DD-RSH-CAM": 2.15}, {"member": "Be", "note": "None was found in each method."}, {"member": "B", "note": "None was found in each method."}, {"member": "C", "note": "It is (+1/−1) in HSE06 and DD-RSH-CAM.", "r²SCAN": 0.86, "HSE06": 0.73, "DD-RSH-CAM": 0.72}, {"member": "Na", "note": "It isn't settled in HSE06 and DD-RSH-CAM. It has no larger supercell.", "r²SCAN": 2.17}, {"member": "Mg", "note": "None was found in each method."}, {"member": "Si", "note": "A hydrogen-like model gives it in each method.", "r²SCAN": 0.04, "HSE06": 0.04, "DD-RSH-CAM": 0.04}, {"member": "K", "r²SCAN": 1.88, "HSE06": 2.0, "DD-RSH-CAM": 2.03}, {"member": "Ca", "note": "None is counted, though there may be one, in each method."}, {"member": "Sc", "note": "None was found in each method."}, {"member": "Ti", "r²SCAN": 1.3, "HSE06": 1.57, "DD-RSH-CAM": 1.72}, {"member": "V", "note": "None was found in HSE06 and DD-RSH-CAM.", "r²SCAN": 2.15}, {"member": "Cr", "r²SCAN": 1.67, "HSE06": 1.96, "DD-RSH-CAM": 2.25}, {"member": "Mn", "note": "It isn't settled in DD-RSH-CAM.", "r²SCAN": 1.98, "HSE06": 2.23}, {"member": "Fe", "note": "None was found in each method."}, {"member": "Co", "note": "None was found in HSE06 and DD-RSH-CAM.", "r²SCAN": 2.01}, {"member": "Ni", "note": "None was found in each method."}, {"member": "Cu", "note": "None was found in HSE06. It isn't settled in DD-RSH-CAM.", "r²SCAN": 2.24}, {"member": "Zn", "note": "None was found in each method."}, {"member": "Ge", "note": "A hydrogen-like model gives it in r²SCAN. A spread carrier makes it less sure in HSE06. It isn't settled in DD-RSH-CAM.", "r²SCAN": 0.04, "HSE06": 0.09}, {"member": "As", "r²SCAN": 0.98, "HSE06": 0.93, "DD-RSH-CAM": 0.92}, {"member": "Sr", "r²SCAN": 2.19, "HSE06": 2.24, "DD-RSH-CAM": 2.23}, {"member": "Y", "note": "None was found in each method."}, {"member": "Zr", "r²SCAN": 0.83, "HSE06": 0.86, "DD-RSH-CAM": 0.85}, {"member": "Nb", "r²SCAN": 1.58, "HSE06": 1.62, "DD-RSH-CAM": 1.66}, {"member": "Mo", "r²SCAN": 1.19, "HSE06": 1.25, "DD-RSH-CAM": 1.19}, {"member": "Ru", "r²SCAN": 1.16, "HSE06": 1.25, "DD-RSH-CAM": 1.29}, {"member": "Rh", "note": "It is (+1/−1) in r²SCAN and DD-RSH-CAM.", "r²SCAN": 1.31, "HSE06": 1.42, "DD-RSH-CAM": 1.5}, {"member": "Pd", "r²SCAN": 1.76, "HSE06": 1.85, "DD-RSH-CAM": 1.89}, {"member": "Ag", "note": "It has no larger supercell.", "r²SCAN": 2.19, "HSE06": 2.27, "DD-RSH-CAM": 2.27}, {"member": "Cd", "note": "None was found in HSE06. None is counted, though there may be one, in r²SCAN. It isn't settled in DD-RSH-CAM."}, {"member": "In", "note": "None was found in each method."}, {"member": "Sn", "note": "A hydrogen-like model gives it in each method.", "r²SCAN": 0.04, "HSE06": 0.04, "DD-RSH-CAM": 0.04}, {"member": "Sb", "r²SCAN": 0.74, "HSE06": 0.71, "DD-RSH-CAM": 0.74}, {"member": "Ba", "r²SCAN": 1.92, "HSE06": 1.9, "DD-RSH-CAM": 1.9}, {"member": "La", "note": "It rests on a trapped carrier's orbital in r²SCAN.", "r²SCAN": 2.09, "HSE06": 2.2, "DD-RSH-CAM": 2.17}, {"member": "Ce", "note": "None was found in HSE06 and DD-RSH-CAM.", "r²SCAN": 1.73}, {"member": "Gd", "note": "None was found in each method. Its 4f electrons are held in the core."}, {"member": "Er", "note": "None was found in each method. Its 4f electrons are held in the core."}, {"member": "Hf", "r²SCAN": 0.61, "HSE06": 0.6, "DD-RSH-CAM": 0.61}, {"member": "Ta", "r²SCAN": 1.33, "HSE06": 1.33, "DD-RSH-CAM": 1.36}, {"member": "W", "r²SCAN": 1.1, "HSE06": 1.11, "DD-RSH-CAM": 1.08}, {"member": "Re", "r²SCAN": 1.73, "HSE06": 1.76, "DD-RSH-CAM": 1.77}, {"member": "Ir", "note": "It is (+1/−1) in r²SCAN.", "r²SCAN": 1.19, "HSE06": 1.27, "DD-RSH-CAM": 1.28}, {"member": "Pt", "r²SCAN": 1.46, "HSE06": 1.54, "DD-RSH-CAM": 1.55}, {"member": "Au", "r²SCAN": 1.98, "HSE06": 2.08, "DD-RSH-CAM": 2.07}, {"member": "Pb", "note": "It isn't settled in r²SCAN.", "HSE06": 0.49, "DD-RSH-CAM": 0.48}, {"member": "Bi", "r²SCAN": 1.09, "HSE06": 1.06, "DD-RSH-CAM": 1.05}], "agreement": {"margin": 0.05, "all methods": {"on_each_member's_sign": {"agree": 27, "disagree": 0, "too_close_to_tell": 3}, "on_each_pair's_order": {"agree": 394, "disagree": 9, "too_close_to_tell": 28}}, "HSE06 against r²SCAN": {"on_each_member's_sign": {"agree": 25, "disagree": 0, "too_close_to_tell": 3}, "on_each_pair's_order": {"agree": 351, "disagree": 3, "too_close_to_tell": 24}, "mean_difference": 0.0596, "mean_absolute_difference_as_percent_of_the_mean_size": 6.1, "mean_absolute_difference_in_changes_between_members_as_percent_of_their_mean_size": 14.1}, "DD-RSH-CAM against r²SCAN": {"on_each_member's_sign": {"agree": 24, "disagree": 0, "too_close_to_tell": 2}, "on_each_pair's_order": {"agree": 298, "disagree": 8, "too_close_to_tell": 19}, "mean_difference": 0.0754, "mean_absolute_difference_as_percent_of_the_mean_size": 7.4, "mean_absolute_difference_in_changes_between_members_as_percent_of_their_mean_size": 20.8}}}, {"quantity": "the acceptor level, at which it turns negative, in eV above the valence-band top", "methods_and_checks": ["Each member is one guest atom in a supercell at one k-point, corrected for the cell's size, and usually by a larger cell in r²SCAN, which in narrow gaps has four. With VASP its structures were searched for in PBEsol and relaxed in r²SCAN, with rVV10 where that is named. The hybrids HSE06 and DD-RSH-CAM, in our DFT code, start mainly from those and from each other's, and r²SCAN's levels are set against HSE06's band edges, so the three aren't independent. Spin–orbit coupling is left out. Where an element has several sites, members may be on different ones. A value that isn't settled is left out, and the members' own records have further doubts. On 104 measured levels r²SCAN was 14% of the gap off on average, which passed our mark. It missed on 3d metals on a site and in Ge. On 105 measured levels HSE06 was 13% of the gap off on average, which passed our mark. It missed on 3d metals on a site, on interstitials and in Ge. On 98 measured levels DD-RSH-CAM was 16% of the gap off on average, which passed our mark. It missed on 3d metals on a site, on interstitials, in Ge, on single acceptors, on interstitial hydrogen and on 3d metals. The tests of the method as it's run here weren't blind: the calculation, and our rules for which values count, were refined after results on those cases had been seen, though nothing was fitted to them. In earlier blind tests against measurement, all three passed our mark on hydrogen and missed it on single donors, and r²SCAN passed it on 3d metals and missed it on single acceptors. A level in the gap is never negative, so the tally of signs says nothing here."], "members": [{"member": "Li", "note": "It isn't settled in r²SCAN.", "HSE06": 0.39, "DD-RSH-CAM": 0.49}, {"member": "Be", "note": "A hydrogen-like model gives it in each method.", "r²SCAN": 0.08, "HSE06": 0.08, "DD-RSH-CAM": 0.08}, {"member": "B", "note": "None was found in each method."}, {"member": "C", "note": "It is (+1/−1) in HSE06 and DD-RSH-CAM.", "r²SCAN": 1.54, "HSE06": 1.56, "DD-RSH-CAM": 1.66}, {"member": "Na", "note": "It isn't settled in r²SCAN. It has no larger supercell.", "HSE06": 0.49, "DD-RSH-CAM": 0.57}, {"member": "Mg", "note": "A hydrogen-like model gives it in each method.", "r²SCAN": 0.08, "HSE06": 0.08, "DD-RSH-CAM": 0.08}, {"member": "Si", "note": "None was found in each method."}, {"member": "K", "r²SCAN": 0.92, "HSE06": 0.9, "DD-RSH-CAM": 0.98}, {"member": "Ca", "note": "It rests on a trapped carrier's orbital in r²SCAN.", "r²SCAN": 0.42, "HSE06": 0.29, "DD-RSH-CAM": 0.39}, {"member": "Sc", "note": "None was found in each method."}, {"member": "Ti", "r²SCAN": 1.66, "HSE06": 1.66, "DD-RSH-CAM": 1.7}, {"member": "V", "r²SCAN": 1.83, "HSE06": 1.73, "DD-RSH-CAM": 1.7}, {"member": "Cr", "r²SCAN": 1.37, "HSE06": 1.13, "DD-RSH-CAM": 0.98}, {"member": "Mn", "note": "It isn't settled in DD-RSH-CAM.", "r²SCAN": 0.7, "HSE06": 0.43}, {"member": "Fe", "r²SCAN": 1.08, "HSE06": 0.79, "DD-RSH-CAM": 0.96}, {"member": "Co", "r²SCAN": 0.63, "HSE06": 0.3, "DD-RSH-CAM": 0.24}, {"member": "Ni", "r²SCAN": 0.9, "HSE06": 0.55, "DD-RSH-CAM": 0.25}, {"member": "Cu", "note": "It isn't settled in r²SCAN and DD-RSH-CAM.", "HSE06": 0.49}, {"member": "Zn", "note": "A hydrogen-like model gives it in each method.", "r²SCAN": 0.08, "HSE06": 0.08, "DD-RSH-CAM": 0.08}, {"member": "Ge", "note": "None was found in r²SCAN and HSE06. It isn't settled in DD-RSH-CAM."}, {"member": "As", "r²SCAN": 2.27, "HSE06": 2.26, "DD-RSH-CAM": 2.29}, {"member": "Sr", "r²SCAN": 0.75, "HSE06": 0.66, "DD-RSH-CAM": 0.77}, {"member": "Y", "note": "None was found in each method."}, {"member": "Zr", "r²SCAN": 2.04, "HSE06": 2.11, "DD-RSH-CAM": 2.18}, {"member": "Nb", "r²SCAN": 2.21, "HSE06": 2.24, "DD-RSH-CAM": 2.31}, {"member": "Mo", "r²SCAN": 1.55, "HSE06": 1.59, "DD-RSH-CAM": 1.7}, {"member": "Ru", "r²SCAN": 1.48, "HSE06": 1.41, "DD-RSH-CAM": 1.45}, {"member": "Rh", "note": "It is (+1/−1) in r²SCAN and DD-RSH-CAM.", "r²SCAN": 0.97, "HSE06": 0.88, "DD-RSH-CAM": 0.88}, {"member": "Pd", "r²SCAN": 0.95, "HSE06": 0.86, "DD-RSH-CAM": 0.92}, {"member": "Ag", "note": "It isn't settled in r²SCAN. It has no larger supercell.", "HSE06": 0.5, "DD-RSH-CAM": 0.58}, {"member": "Cd", "note": "It is probably shallower than is given in r²SCAN. A spread carrier makes it less sure in HSE06. It isn't settled in DD-RSH-CAM.", "r²SCAN": 0.2, "HSE06": 0.31}, {"member": "In", "note": "None was found in each method."}, {"member": "Sn", "note": "None is counted, though there may be one, in each method."}, {"member": "Sb", "note": "None was found in r²SCAN and HSE06.", "DD-RSH-CAM": 2.36}, {"member": "Ba", "r²SCAN": 1.01, "HSE06": 0.88, "DD-RSH-CAM": 0.98}, {"member": "La", "note": "None was found in each method."}, {"member": "Ce", "note": "None was found in each method."}, {"member": "Gd", "note": "None was found in each method. Its 4f electrons are held in the core."}, {"member": "Er", "note": "None was found in each method. Its 4f electrons are held in the core."}, {"member": "Hf", "r²SCAN": 2.13, "HSE06": 2.22, "DD-RSH-CAM": 2.28}, {"member": "Ta", "note": "None was found in HSE06.", "r²SCAN": 2.22, "DD-RSH-CAM": 2.35}, {"member": "W", "r²SCAN": 1.61, "HSE06": 1.69, "DD-RSH-CAM": 1.77}, {"member": "Re", "r²SCAN": 1.89, "HSE06": 1.89, "DD-RSH-CAM": 1.98}, {"member": "Ir", "note": "It is (+1/−1) in r²SCAN.", "r²SCAN": 1.1, "HSE06": 1.07, "DD-RSH-CAM": 1.12}, {"member": "Pt", "r²SCAN": 0.98, "HSE06": 0.91, "DD-RSH-CAM": 1.0}, {"member": "Au", "r²SCAN": 0.86, "HSE06": 0.77, "DD-RSH-CAM": 0.86}, {"member": "Pb", "note": "It isn't settled in r²SCAN.", "HSE06": 2.21, "DD-RSH-CAM": 2.29}, {"member": "Bi", "note": "None was found in each method."}], "agreement": {"margin": 0.05, "all methods": {"on_each_member's_sign": {"agree": 34, "disagree": 0}, "on_each_pair's_order": {"agree": 491, "disagree": 12, "too_close_to_tell": 44}}, "DD-RSH-CAM against HSE06": {"on_each_member's_sign": {"agree": 31, "disagree": 0}, "on_each_pair's_order": {"agree": 419, "disagree": 5, "too_close_to_tell": 41}, "mean_difference": 0.0432, "mean_absolute_difference_as_percent_of_the_mean_size": 7.1, "mean_absolute_difference_in_changes_between_members_as_percent_of_their_mean_size": 10.2}, "r²SCAN against HSE06": {"on_each_member's_sign": {"agree": 29, "disagree": 0}, "on_each_pair's_order": {"agree": 372, "disagree": 6, "too_close_to_tell": 28}, "mean_difference": 0.0676, "mean_absolute_difference_as_percent_of_the_mean_size": 9.1, "mean_absolute_difference_in_changes_between_members_as_percent_of_their_mean_size": 17.1}}}, {"quantity": "formation energy from the elements at 0 K, with the Fermi level in mid-gap, in eV", "methods_and_checks": ["The guest comes from its element at 0 K, and any atom that it replaces returns to its own, so no compound limits their chemical potentials. The Fermi level is in the middle of HSE06's gap, and each method has its own lowest charge there. The elements have r²SCAN's structures and magnetic orders in each method, but for weak moments and moves worth under 0.05 eV, and any change that r²SCAN found in a larger supercell is added in each. Unless it's noted otherwise, the r²SCAN and rev-vdW-DF2 values are VASP's, shifted by our DFT code's difference from it on single points in r²SCAN. The HSE06 value comes from the same code and supercells as its levels, with no dispersion forces. The rev-vdW-DF2 value comes from single points in VASP on r²SCAN's structures and spins, at each charge within 0.5 eV of the lowest in r²SCAN. HSE06's and rev-vdW-DF2's formation energies haven't been checked against measurements."], "members": [{"member": "Li", "r²SCAN": 1.67, "HSE06": 1.79, "rev-vdW-DF2": 1.43}, {"member": "Be", "r²SCAN": 0.72, "HSE06": 0.72, "rev-vdW-DF2": 0.46}, {"member": "B", "r²SCAN": 1.75, "HSE06": 1.73, "rev-vdW-DF2": 1.45}, {"member": "C", "r²SCAN": 5.03, "HSE06": 5.0, "rev-vdW-DF2": 4.49}, {"member": "Na", "note": "It has no larger supercell.", "r²SCAN": 3.03, "rev-vdW-DF2": 2.98}, {"member": "Mg", "r²SCAN": 0.61, "HSE06": 0.72, "rev-vdW-DF2": 0.6}, {"member": "Si", "r²SCAN": 1.25, "HSE06": 1.22, "rev-vdW-DF2": 1.18}, {"member": "K", "r²SCAN": 4.63, "HSE06": 4.9, "rev-vdW-DF2": 4.36}, {"member": "Ca", "r²SCAN": 1.2, "HSE06": 1.36, "rev-vdW-DF2": 1.22}, {"member": "Sc", "note": "HSE06's value rests on elemental Sc, and a hybrid is poorly suited to a metal with partly filled d bands.", "r²SCAN": -0.08, "HSE06": -0.1, "rev-vdW-DF2": 0.13}, {"member": "Ti", "note": "HSE06's value rests on elemental Ti, and a hybrid is poorly suited to a metal with partly filled d bands.", "r²SCAN": 0.93, "HSE06": 0.74, "rev-vdW-DF2": 1.2}, {"member": "V", "note": "HSE06's value rests on elemental V, and a hybrid is poorly suited to a metal with partly filled d bands.", "r²SCAN": 1.13, "HSE06": 0.61, "rev-vdW-DF2": 1.65}, {"member": "Cr", "note": "The charge in mid-gap is 0 in r²SCAN, −1 in HSE06, 0 in rev-vdW-DF2. HSE06's value rests on elemental Cr, and a hybrid is poorly suited to a magnetic metal.", "r²SCAN": 1.91, "HSE06": 1.88, "rev-vdW-DF2": 2.17}, {"member": "Mn", "note": "HSE06's value rests on elemental Mn, and a hybrid is poorly suited to a magnetic metal.", "r²SCAN": 0.98, "HSE06": 0.49, "rev-vdW-DF2": 1.58}, {"member": "Fe", "note": "HSE06's value rests on elemental Fe, and a hybrid is poorly suited to a magnetic metal.", "r²SCAN": 2.0, "HSE06": 1.4, "rev-vdW-DF2": 2.17}, {"member": "Co", "note": "HSE06's value rests on elemental Co, and a hybrid is poorly suited to a magnetic metal.", "r²SCAN": 1.65, "HSE06": 0.98, "rev-vdW-DF2": 1.9}, {"member": "Ni", "note": "HSE06's value rests on elemental Ni, and a hybrid is poorly suited to a magnetic metal.", "r²SCAN": 1.96, "HSE06": 1.55, "rev-vdW-DF2": 2.0}, {"member": "Cu", "r²SCAN": 2.18, "HSE06": 2.24, "rev-vdW-DF2": 1.91}, {"member": "Zn", "r²SCAN": 0.83, "HSE06": 0.89, "rev-vdW-DF2": 0.8}, {"member": "Ge", "r²SCAN": 1.61, "HSE06": 1.57, "rev-vdW-DF2": 1.53}, {"member": "As", "r²SCAN": 3.26, "HSE06": 3.31, "rev-vdW-DF2": 3.02}, {"member": "Sr", "r²SCAN": 2.12, "HSE06": 2.24, "rev-vdW-DF2": 2.13}, {"member": "Y", "note": "HSE06's value rests on elemental Y, and a hybrid is poorly suited to a metal with partly filled d bands.", "r²SCAN": 0.31, "HSE06": 0.33, "rev-vdW-DF2": 0.55}, {"member": "Zr", "note": "HSE06's value rests on elemental Zr, and a hybrid is poorly suited to a metal with partly filled d bands.", "r²SCAN": 1.01, "HSE06": 1.11, "rev-vdW-DF2": 1.29}, {"member": "Nb", "note": "HSE06's value rests on elemental Nb, and a hybrid is poorly suited to a metal with partly filled d bands.", "r²SCAN": 2.0, "HSE06": 2.01, "rev-vdW-DF2": 2.43}, {"member": "Mo", "note": "HSE06's value rests on elemental Mo, and a hybrid is poorly suited to a metal with partly filled d bands.", "r²SCAN": 2.85, "HSE06": 2.91, "rev-vdW-DF2": 3.04}, {"member": "Ru", "note": "HSE06's value rests on elemental Ru, and a hybrid is poorly suited to a metal with partly filled d bands.", "r²SCAN": 2.46, "HSE06": 2.29, "rev-vdW-DF2": 2.57}, {"member": "Rh", "note": "HSE06's value rests on elemental Rh, and a hybrid is poorly suited to a metal with partly filled d bands.", "r²SCAN": 2.22, "HSE06": 1.95, "rev-vdW-DF2": 2.34}, {"member": "Pd", "note": "HSE06's value rests on elemental Pd, and a hybrid is poorly suited to a metal with partly filled d bands.", "r²SCAN": 2.46, "HSE06": 2.33, "rev-vdW-DF2": 2.36}, {"member": "Ag", "note": "It has no larger supercell.", "r²SCAN": 3.03, "HSE06": 3.08, "rev-vdW-DF2": 2.81}, {"member": "Cd", "r²SCAN": 1.57, "HSE06": 1.65, "rev-vdW-DF2": 1.59}, {"member": "In", "r²SCAN": 0.93, "HSE06": 1.01, "rev-vdW-DF2": 1.15}, {"member": "Sn", "r²SCAN": 1.7, "HSE06": 1.69, "rev-vdW-DF2": 1.71}, {"member": "Sb", "note": "The charge in mid-gap is +1 in r²SCAN, +2 in HSE06, +1 in rev-vdW-DF2.", "r²SCAN": 3.47, "HSE06": 3.44, "rev-vdW-DF2": 3.37}, {"member": "Ba", "r²SCAN": 2.92, "HSE06": 3.02, "rev-vdW-DF2": 2.76}, {"member": "La", "note": "HSE06's value rests on elemental La, and a hybrid is poorly suited to a metal with partly filled d bands.", "r²SCAN": 1.04, "HSE06": 1.06, "rev-vdW-DF2": 1.34}, {"member": "Ce", "note": "HSE06's value rests on elemental Ce, and a hybrid is poorly suited to a metal with partly filled d bands.", "r²SCAN": 1.1, "HSE06": 0.31, "rev-vdW-DF2": 1.75}, {"member": "Gd", "note": "The 4f electrons of Gd are held in the core, in the metal too, which may move all these values alike by some tenths of an eV. Its 4f electrons are held in the core.", "r²SCAN": 0.48, "HSE06": 0.53, "rev-vdW-DF2": 0.8}, {"member": "Er", "note": "The 4f electrons of Er are held in the core, in the metal too, which may move all these values alike by some tenths of an eV. Its 4f electrons are held in the core.", "r²SCAN": 0.26, "HSE06": 0.33, "rev-vdW-DF2": 0.58}, {"member": "Hf", "note": "HSE06's value rests on elemental Hf, and a hybrid is poorly suited to a metal with partly filled d bands.", "r²SCAN": 1.01, "HSE06": 1.1, "rev-vdW-DF2": 1.29}, {"member": "Ta", "note": "HSE06's value rests on elemental Ta, and a hybrid is poorly suited to a metal with partly filled d bands.", "r²SCAN": 2.46, "HSE06": 2.53, "rev-vdW-DF2": 2.8}, {"member": "W", "note": "The charge in mid-gap is +1 in r²SCAN, +1 in HSE06, 0 in rev-vdW-DF2. HSE06's value rests on elemental W, and a hybrid is poorly suited to a metal with partly filled d bands.", "r²SCAN": 3.5, "HSE06": 3.69, "rev-vdW-DF2": 3.62}, {"member": "Re", "note": "HSE06's value rests on elemental Re, and a hybrid is poorly suited to a metal with partly filled d bands.", "r²SCAN": 2.91, "HSE06": 3.0, "rev-vdW-DF2": 3.03}, {"member": "Ir", "note": "The charge in mid-gap is −1 in r²SCAN, −1 in HSE06, 0 in rev-vdW-DF2. HSE06's value rests on elemental Ir, and a hybrid is poorly suited to a metal with partly filled d bands.", "r²SCAN": 2.55, "HSE06": 2.48, "rev-vdW-DF2": 2.61}, {"member": "Pt", "note": "HSE06's value rests on elemental Pt, and a hybrid is poorly suited to a metal with partly filled d bands.", "r²SCAN": 2.27, "HSE06": 2.18, "rev-vdW-DF2": 2.14}, {"member": "Au", "r²SCAN": 2.75, "HSE06": 2.87, "rev-vdW-DF2": 2.61}, {"member": "Pb", "HSE06": 2.63}, {"member": "Bi", "note": "The charge in mid-gap is +1 in r²SCAN, +1 in HSE06, 0 in rev-vdW-DF2.", "r²SCAN": 3.61, "HSE06": 3.69, "rev-vdW-DF2": 3.48}], "agreement": {"margin": 0.1, "all methods": {"on_each_member's_sign": {"agree": 46, "disagree": 0, "too_close_to_tell": 1}, "on_each_pair's_order": {"agree": 902, "disagree": 83, "too_close_to_tell": 96}}, "HSE06 against r²SCAN": {"on_each_member's_sign": {"agree": 45, "disagree": 0, "too_close_to_tell": 1}, "on_each_pair's_order": {"agree": 920, "disagree": 29, "too_close_to_tell": 86}, "mean_difference": -0.0517, "mean_absolute_difference_as_percent_of_the_mean_size": 7.7, "mean_absolute_difference_in_changes_between_members_as_percent_of_their_mean_size": 18.1}, "rev-vdW-DF2 against r²SCAN": {"on_each_member's_sign": {"agree": 46, "disagree": 0, "too_close_to_tell": 1}, "on_each_pair's_order": {"agree": 952, "disagree": 31, "too_close_to_tell": 98}, "mean_difference": 0.0668, "mean_absolute_difference_as_percent_of_the_mean_size": 10.7, "mean_absolute_difference_in_changes_between_members_as_percent_of_their_mean_size": 22.8}}}, {"quantity": "its charge with the Fermi level in mid-gap", "methods_and_checks": ["Each member is one guest atom in a supercell at one k-point, corrected for the cell's size, and usually by a larger cell in r²SCAN, which in narrow gaps has four. With VASP its structures were searched for in PBEsol and relaxed in r²SCAN, with rVV10 where that is named. The hybrids HSE06 and DD-RSH-CAM, in our DFT code, start mainly from those and from each other's, and r²SCAN's levels are set against HSE06's band edges, so the three aren't independent. Spin–orbit coupling is left out. Where an element has several sites, members may be on different ones. A value that isn't settled is left out, and the members' own records have further doubts. On 104 measured levels r²SCAN was 14% of the gap off on average, which passed our mark. It missed on 3d metals on a site and in Ge. On 105 measured levels HSE06 was 13% of the gap off on average, which passed our mark. It missed on 3d metals on a site, on interstitials and in Ge. On 98 measured levels DD-RSH-CAM was 16% of the gap off on average, which passed our mark. It missed on 3d metals on a site, on interstitials, in Ge, on single acceptors, on interstitial hydrogen and on 3d metals. The tests of the method as it's run here weren't blind: the calculation, and our rules for which values count, were refined after results on those cases had been seen, though nothing was fitted to them. In earlier blind tests against measurement, all three passed our mark on hydrogen and missed it on single donors, and r²SCAN passed it on 3d metals and missed it on single acceptors. In the tallies, a charge of 0 or two equal charges count as too close to tell."], "members": [{"member": "Li", "r²SCAN": -2.0, "HSE06": -2.0, "DD-RSH-CAM": -2.0}, {"member": "Be", "r²SCAN": -1.0, "HSE06": -1.0, "DD-RSH-CAM": -1.0}, {"member": "B", "r²SCAN": 0.0, "HSE06": 0.0, "DD-RSH-CAM": 0.0}, {"member": "C", "r²SCAN": 1.0, "HSE06": 1.0, "DD-RSH-CAM": 1.0}, {"member": "Na", "note": "It has no larger supercell.", "r²SCAN": -2.0}, {"member": "Mg", "r²SCAN": -1.0, "HSE06": -1.0, "DD-RSH-CAM": -1.0}, {"member": "Si", "r²SCAN": 1.0, "HSE06": 1.0, "DD-RSH-CAM": 1.0}, {"member": "K", "r²SCAN": -1.0, "HSE06": -1.0, "DD-RSH-CAM": -1.0}, {"member": "Ca", "r²SCAN": -1.0, "HSE06": -1.0, "DD-RSH-CAM": -1.0}, {"member": "Sc", "r²SCAN": 0.0, "HSE06": 0.0, "DD-RSH-CAM": 0.0}, {"member": "Ti", "r²SCAN": 0.0, "HSE06": 0.0, "DD-RSH-CAM": 0.0}, {"member": "V", "r²SCAN": 0.0, "HSE06": 0.0, "DD-RSH-CAM": 0.0}, {"member": "Cr", "r²SCAN": 0.0, "HSE06": -1.0, "DD-RSH-CAM": -1.0}, {"member": "Mn", "r²SCAN": -1.0, "HSE06": -1.0}, {"member": "Fe", "r²SCAN": -1.0, "HSE06": -1.0, "DD-RSH-CAM": -1.0}, {"member": "Co", "r²SCAN": -1.0, "HSE06": -1.0, "DD-RSH-CAM": -1.0}, {"member": "Ni", "r²SCAN": -1.0, "HSE06": -1.0, "DD-RSH-CAM": -1.0}, {"member": "Cu", "r²SCAN": -2.0, "HSE06": -2.0}, {"member": "Zn", "r²SCAN": -1.0, "HSE06": -1.0, "DD-RSH-CAM": -1.0}, {"member": "Ge", "r²SCAN": 1.0, "HSE06": 1.0}, {"member": "As", "r²SCAN": 1.0, "HSE06": 1.0, "DD-RSH-CAM": 1.0}, {"member": "Sr", "r²SCAN": -1.0, "HSE06": -1.0, "DD-RSH-CAM": -1.0}, {"member": "Y", "r²SCAN": 0.0, "HSE06": 0.0, "DD-RSH-CAM": 0.0}, {"member": "Zr", "r²SCAN": 1.0, "HSE06": 1.0, "DD-RSH-CAM": 1.0}, {"member": "Nb", "r²SCAN": 0.0, "HSE06": 0.0, "DD-RSH-CAM": 0.0}, {"member": "Mo", "r²SCAN": 0.0, "HSE06": 0.0, "DD-RSH-CAM": 0.0}, {"member": "Ru", "r²SCAN": 0.0, "HSE06": 0.0, "DD-RSH-CAM": 0.0}, {"member": "Rh", "r²SCAN": -1.0, "HSE06": -1.0, "DD-RSH-CAM": -1.0}, {"member": "Pd", "r²SCAN": -1.0, "HSE06": -1.0, "DD-RSH-CAM": -1.0}, {"member": "Ag", "note": "It has no larger supercell.", "r²SCAN": -2.0, "HSE06": -2.0, "DD-RSH-CAM": -2.0}, {"member": "Cd", "r²SCAN": -1.0, "HSE06": -1.0}, {"member": "In", "r²SCAN": 0.0, "HSE06": 0.0, "DD-RSH-CAM": 0.0}, {"member": "Sn", "r²SCAN": 1.0, "HSE06": 1.0, "DD-RSH-CAM": 1.0}, {"member": "Sb", "r²SCAN": 1.0, "HSE06": 2.0, "DD-RSH-CAM": 2.0}, {"member": "Ba", "r²SCAN": -1.0, "HSE06": -1.0, "DD-RSH-CAM": -1.0}, {"member": "La", "r²SCAN": 0.0, "HSE06": 0.0, "DD-RSH-CAM": 0.0}, {"member": "Ce", "r²SCAN": 0.0, "HSE06": 0.0, "DD-RSH-CAM": 0.0}, {"member": "Gd", "note": "Its 4f electrons are held in the core.", "r²SCAN": 0.0, "HSE06": 0.0, "DD-RSH-CAM": 0.0}, {"member": "Er", "note": "Its 4f electrons are held in the core.", "r²SCAN": 0.0, "HSE06": 0.0, "DD-RSH-CAM": 0.0}, {"member": "Hf", "r²SCAN": 1.0, "HSE06": 1.0, "DD-RSH-CAM": 1.0}, {"member": "Ta", "r²SCAN": 0.0, "HSE06": 0.0, "DD-RSH-CAM": 0.0}, {"member": "W", "r²SCAN": 1.0, "HSE06": 1.0, "DD-RSH-CAM": 1.0}, {"member": "Re", "r²SCAN": 0.0, "HSE06": 0.0, "DD-RSH-CAM": 0.0}, {"member": "Ir", "r²SCAN": -1.0, "HSE06": -1.0, "DD-RSH-CAM": -1.0}, {"member": "Pt", "r²SCAN": -1.0, "HSE06": -1.0, "DD-RSH-CAM": -1.0}, {"member": "Au", "r²SCAN": -1.0, "HSE06": -1.0, "DD-RSH-CAM": -1.0}, {"member": "Pb", "HSE06": 1.0, "DD-RSH-CAM": 1.0}, {"member": "Bi", "r²SCAN": 1.0, "HSE06": 1.0, "DD-RSH-CAM": 1.0}], "agreement": {"all methods": {"on_each_member's_sign": {"agree": 31, "disagree": 0, "too_close_to_tell": 16}, "on_each_pair's_order": {"agree": 748, "disagree": 0, "too_close_to_tell": 329}}, "HSE06 against r²SCAN": {"on_each_member's_sign": {"agree": 30, "disagree": 0, "too_close_to_tell": 16}, "on_each_pair's_order": {"agree": 714, "disagree": 0, "too_close_to_tell": 321}, "mean_difference": 0.0, "mean_absolute_difference_as_percent_of_the_mean_size": 6.1, "mean_absolute_difference_in_changes_between_members_as_percent_of_their_mean_size": 8.9}, "DD-RSH-CAM against r²SCAN": {"on_each_member's_sign": {"agree": 26, "disagree": 0, "too_close_to_tell": 16}, "on_each_pair's_order": {"agree": 584, "disagree": 0, "too_close_to_tell": 277}, "mean_difference": 0.0, "mean_absolute_difference_as_percent_of_the_mean_size": 7.1, "mean_absolute_difference_in_changes_between_members_as_percent_of_their_mean_size": 10.2}}}, {"quantity": "the distance from the guest to its nearest atom at that charge, in Å", "methods_and_checks": ["It is VASP's, in the first supercell, after a search in PBEsol, and wasn't checked against measurement. Each functional relaxes from the last one's structure, and stops once it's predicted to gain under 8 meV more (16 in r²SCAN, after its first step), so distances may be a few hundredths of an Å off its own minimum, or still the last one's."], "members": [{"member": "Li", "r²SCAN": 2.35}, {"member": "Be", "r²SCAN": 2.2}, {"member": "B", "r²SCAN": 2.06}, {"member": "C", "r²SCAN": 1.98}, {"member": "Na", "note": "It has no larger supercell.", "r²SCAN": 2.55}, {"member": "Mg", "r²SCAN": 2.46}, {"member": "Si", "r²SCAN": 2.29}, {"member": "K", "r²SCAN": 2.74}, {"member": "Ca", "r²SCAN": 2.66}, {"member": "Sc", "r²SCAN": 2.5}, {"member": "Ti", "r²SCAN": 2.43}, {"member": "V", "r²SCAN": 2.38}, {"member": "Cr", "r²SCAN": 2.35}, {"member": "Mn", "r²SCAN": 2.4}, {"member": "Fe", "r²SCAN": 2.32}, {"member": "Co", "r²SCAN": 2.27}, {"member": "Ni", "r²SCAN": 2.24}, {"member": "Cu", "r²SCAN": 2.27}, {"member": "Zn", "r²SCAN": 2.34}, {"member": "Ge", "r²SCAN": 2.36}, {"member": "As", "r²SCAN": 2.43}, {"member": "Sr", "r²SCAN": 2.75}, {"member": "Y", "r²SCAN": 2.62}, {"member": "Zr", "r²SCAN": 2.5}, {"member": "Nb", "r²SCAN": 2.46}, {"member": "Mo", "r²SCAN": 2.36}, {"member": "Ru", "r²SCAN": 2.29}, {"member": "Rh", "r²SCAN": 2.33}, {"member": "Pd", "r²SCAN": 2.34}, {"member": "Ag", "note": "It has no larger supercell.", "r²SCAN": 2.43}, {"member": "Cd", "r²SCAN": 2.5}, {"member": "In", "r²SCAN": 2.49}, {"member": "Sn", "r²SCAN": 2.5}, {"member": "Sb", "r²SCAN": 2.57}, {"member": "Ba", "r²SCAN": 2.89}, {"member": "La", "r²SCAN": 2.73}, {"member": "Ce", "r²SCAN": 2.72}, {"member": "Gd", "note": "Its 4f electrons are held in the core.", "r²SCAN": 2.64}, {"member": "Er", "note": "Its 4f electrons are held in the core.", "r²SCAN": 2.6}, {"member": "Hf", "r²SCAN": 2.48}, {"member": "Ta", "r²SCAN": 2.44}, {"member": "W", "r²SCAN": 2.37}, {"member": "Re", "r²SCAN": 2.3}, {"member": "Ir", "r²SCAN": 2.31}, {"member": "Pt", "r²SCAN": 2.32}, {"member": "Au", "r²SCAN": 2.4}, {"member": "Bi", "r²SCAN": 2.65}]}]}